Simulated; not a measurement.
{"film": "amorphous In–Ga–Zn oxide (In:Ga:Zn = 3:1:1)", "defect": "an oxygen vacancy", "series": "Oxygen vacancies in amorphous In–Ga–Zn oxide (In:Ga:Zn = 3:1:1), from site to site", "method": "Plane-wave PAW DFT in our DFT code, at the one k-point (¼, ¼, ¼) and at the film's own fixed lattice. r²SCAN found the structures, with the middle of a smooth cutoff at 330 eV in the searches and then at 540 eV. HSE06, DD-PBE0 and HISS are single points at those structures, at 510 eV. DD-PBE0 has 1/ε∞ = 0.26 of exact exchange, by the film's calculated ε∞, and HISS is a double range-separated hybrid. An even number of electrons was relaxed without spin, and then tested for a lower magnetic state in r²SCAN, but in the hybrids only at saddles with a narrow gap. \"HSE06, relaxed\" is no single point, but has each structure converged again in HSE06. At each charge DFT relaxed starting structures about the site, and for a full shell that stayed there a learned potential proposed more. The lowest form at the site was taken, which needn't be the lowest in the cell. Where hops were searched, it then settled, step by step, into any lower minimum that it reaches with its electrons kept, either over less than 0.2 eV or, if that minimum is no hop away, by a way no higher than its lowest hop. Values are for the settled form unless they say otherwise. A vacancy lies at that O site of the perfect film which is left over when all O are matched to those by the least movement, so it can move while trapped electrons stay on some of the same metals. An ionised one often settles at another site, and its main level then includes that move. Annealing, which wasn't done, would let an ionised one find lower sites and the glass close up further about it, and so raise its levels. A hop moves an O or H by over 1.5 Å to another site, or changes what an H is bonded to. It keeps any trapped electrons at every minimum and saddle on its way, and in r²SCAN has a barrier back of at least 0.15 eV. Its barrier is r²SCAN's highest saddle over the start, with no zero-point energy or correction for images. Where it has several, those within 0.1 eV of that one were tested too, and some lower ones, as where its prefactor is large. Its rate adds the waiting time over any of them that lengthens the wait by a quarter or more in some method. An untested one may still be the slowest. A rate is along that one way, and counts no time in any minimum but the start. A hop's end may fall further. A single hop may be undone, so these aren't the activation energies of diffusion. Climbing-image nudged elastic bands (NEBs) ran towards the likeliest neighbouring minima. A saddle was sought at each hump, and any that converged was relaxed down both sides, until saddles, or NEBs with no hump, joined the two ends, or a few rounds had run. The lowest hops found are given, with each sort of end in turn. Rates are from harmonic transition-state theory with quantum modes and no thermal expansion, times Skodje and Truhlar's tunnelling factor for a parabolic barrier. A prefactor is one saddle's rate divided by exp(−barrier/kT), so it includes the zero-point energy, which the barrier leaves out. Every method's rate has r²SCAN's prefactor, in which any other mode within 15 cm⁻¹ of zero counts as 15. The modes are the whole cell's, at the lower cutoff. Structures and charges are r²SCAN's. In, Ga and Zn count as bonded to O within 2.65, 2.35 and 2.5 Å, and to H within 2.45, 2.2 and 2.25. A bond to O is broken or made if it passes that by 0.15 Å on both sides. Coordinates are in Å from the O, the vacant site, the H or the middle of two H.", "film's_making": "The film is modelled by 8 cubic, periodic and stoichiometric cells of 168 atoms, with no surface and no hydrogen of their own. A learned potential cooled each from a melt, at 10 K/ps from 1,900 to 700 K, at no pressure. r²SCAN relaxed the cells to zero pressure, though a cube keeps a shear stress of about 1 GPa, and aged them: it put a vacancy (neutral, and +2) or a proton at each O, or a hydride beside each metal atom, relaxed, undid that and relaxed again, and kept any form that was over 0.04 eV lower with no O–O or metal–metal bond. A wider search can still find lower ones. A sputtered or ALD film isn't made so, and its structure may differ.", "known_errors": "At 34 sites r²SCAN's search was repeated with twice the effort and another seed. Of their 50 lowest barriers, 37 stayed within 0.05 eV. The rest moved by a median of 24%, and three several-fold, mostly as the defect began in another form. At the full cutoff and with opposite finite differences, 12 hops' r²SCAN prefactors moved by 0.08 of a decade (root mean square; 20%), but the harmonic approximation itself wasn't tested. Converged again in cells eight times as large, in r²SCAN at the lower cutoff, 61 barriers moved by 0.10 eV (root mean square; 12% of their mean), and most where the defect rearranges the film widely. Nine more had saddles whose filled level lay over r²SCAN's conduction edge or within 0.3 eV of it, and at least four of those ionised. Even with their electrons kept at the defect, the nine fell by 25% on average (17% in HSE06 at those structures), and two by over 75%. At the same structures, 31 r²SCAN barriers differed in VASP by 0.05 eV (root mean square; 6%). Against the RPA at the same structures, 36 barriers of defects with H were on average 12% lower in r²SCAN, and 7 to 8% in HSE06 and DD-PBE0, while HISS's scattered by 12%. For 24 of bare vacancies, the root mean square difference was 5% in HSE06 and DD-PBE0, 10% in r²SCAN and 14% in HISS. ", "lab_check": "We found no measured barrier or rate that is known to be this defect's, so these values are unchecked. Models of films' anneals and transistors' drift that were built on like calculations have missed their tests against measurements.", "cell": {"atoms": "In42 Ga14 Zn14 O98", "side_Å": 12.97, "film's_density_g/cm³": 6.27}, "site": "cell 8, site 123 (In4), an O that was chosen at random, apart from its cell's others", "charges": [{"charge": "+2", "start": {"vacant_O_site_in_the_perfect_film,_which_isn't_the_chosen_one": {"its_metals_(and_how_many_O_each_has)": "Ga at 1.83 Å (4 O), Zn at 1.95 Å (4 O), In at 2.08 Å (5 O)", "Bader_charge_e": -1.29, "electron's_potential_energy_over_the_mean_at_O_eV": -0.05}}, "search": "28 relaxations at neighbouring places, 104 NEBs and 115 saddles", "hops": [{"hop": "the vacancy moves", "saddles_on_the_way": 1, "film's_change": {"furthest_move": "O by 2.12 Å", "move_over_0.5_Å": "5 O", "bonds_broken": "4 In–O and 1 Zn–O", "bonds_made": "3 In–O and 1 Ga–O"}, "saddle": {"its_unstable_mode_moves_most": "O", "moving_O's_metals": "Ga at 1.82 Å (4 O), Zn at 1.83 Å (4 O)", "atoms_within_3.5_Å_of_the_moving_O_xyz": "O 0.00 0.00 0.00; Ga -0.47 -1.75 -0.15; Zn 0.01 1.19 -1.39; O 1.27 -2.36 0.00; O -1.20 -0.02 2.45; In 0.64 1.03 2.62; O 0.56 2.57 1.23; In 2.33 -1.20 -1.34; O -1.32 -2.01 -1.80; In -2.76 0.57 1.22; O -0.86 0.69 -3.04; O -1.25 -2.82 1.14; O -0.74 3.00 -1.29; O 1.87 -0.58 2.79; Zn 2.48 -1.78 1.53; Ga -0.58 -1.10 -3.25", "imaginary_wavenumber_cm⁻¹": 146}, "end": {"metals_about_the_emptied_site": "InGaZn"}, "end_over_the_start_eV": {"r²SCAN": -0.87, "HSE06": -1.0, "DD-PBE0": -1.0, "HISS": -1.15, "HSE06, relaxed": -0.99}, "barrier_eV": {"r²SCAN": 0.38, "HSE06": 0.42, "DD-PBE0": 0.42, "HISS": 0.47, "HSE06, relaxed": 0.42}, "barrier's_range_across_methods": {"eV": 0.09, "percent_of_their_mean": 20}, "zero-point_change_eV": 0.0, "rates": {"100 °C": {"prefactor_THz": 1.6, "log10_of_the_rate_per_second": {"r²SCAN": 7.1, "HSE06": 6.6, "DD-PBE0": 6.5, "HISS": 5.9, "HSE06, relaxed": 6.5}, "range_in_decades": 1.2}, "250 °C": {"prefactor_THz": 1.6, "log10_of_the_rate_per_second": {"r²SCAN": 8.6, "HSE06": 8.2, "DD-PBE0": 8.1, "HISS": 7.7, "HSE06, relaxed": 8.1}, "range_in_decades": 0.8}, "400 °C": {"prefactor_THz": 1.6, "log10_of_the_rate_per_second": {"r²SCAN": 9.4, "HSE06": 9.1, "DD-PBE0": 9.0, "HISS": 8.7, "HSE06, relaxed": 9.0}, "range_in_decades": 0.6}}}, {"hop": "the vacancy moves", "saddles_on_the_way": 5, "at_the_highest": "a rearrangement on the way", "film's_change": {"furthest_move": "O by 1.55 Å", "move_over_0.5_Å": "10 O and 1 Ga", "bonds_broken": "4 In–O, 2 Ga–O and 2 Zn–O", "bonds_made": "1 In–O, 4 Ga–O and 1 Zn–O"}, "saddle": {"its_unstable_mode_moves_most": "O", "moving_O's_metals": "Ga at 1.88 Å (4 O), In at 2.11 Å (5 O), In at 2.51 Å (5 O)", "atoms_within_3.5_Å_of_the_moving_O_xyz": "O 0.00 0.00 0.00; Ga 0.25 -1.64 -0.89; In -2.04 0.56 0.09; In 1.65 1.05 1.57; Zn 0.80 1.00 -2.22; O -0.42 -2.87 0.36; O 1.54 2.59 0.25; O 1.98 -2.17 -0.88; O 2.52 0.56 -1.72; In -0.78 -1.94 2.34; O -1.68 2.69 -0.29; O 2.48 -0.78 1.85; O -2.85 -1.41 0.39; O -0.54 -1.95 -2.54; Ga 0.06 3.34 -0.48; O -2.71 0.65 -1.94", "imaginary_wavenumber_cm⁻¹": 105}, "end": {"metals_about_the_emptied_site": "In3"}, "end_over_the_start_eV": {"r²SCAN": 0.67, "HSE06": 0.7, "DD-PBE0": 0.71, "HISS": 0.76}, "barrier_eV": {"r²SCAN": 0.84, "HSE06": 0.9, "DD-PBE0": 0.91, "HISS": 1.03, "HSE06, relaxed": 0.9}, "barrier's_range_across_methods": {"eV": 0.19, "percent_of_their_mean": 21}, "zero-point_change_eV": -0.04, "rates": {"100 °C": {"prefactor_THz": 11.0, "log10_of_the_rate_per_second": {"r²SCAN": 1.7, "HSE06": 0.9, "DD-PBE0": 0.7, "HISS": -0.9, "HSE06, relaxed": 0.9}, "range_in_decades": 2.6}, "250 °C": {"prefactor_THz": 8.7, "log10_of_the_rate_per_second": {"r²SCAN": 4.8, "HSE06": 4.3, "DD-PBE0": 4.2, "HISS": 3.0, "HSE06, relaxed": 4.3}, "range_in_decades": 1.8}, "400 °C": {"prefactor_THz": 8.0, "log10_of_the_rate_per_second": {"r²SCAN": 6.6, "HSE06": 6.2, "DD-PBE0": 6.1, "HISS": 5.2, "HSE06, relaxed": 6.2}, "range_in_decades": 1.4}}, "notes": ["At the end, relaxing in HSE06 led to another structure, with a move of 0.6 Å, so that has no value."]}, {"hop": "the vacancy moves", "saddles_on_the_way": 6, "at_the_highest": "a rearrangement on the way", "film's_change": {"furthest_move": "O by 1.70 Å", "move_over_0.5_Å": "3 O", "bonds_broken": "3 In–O", "bonds_made": "2 In–O and 1 Ga–O"}, "saddle": {"its_unstable_mode_moves_most": "O", "moving_O's_metals": "Zn at 1.81 Å (4 O), In at 2.02 Å (6 O)", "atoms_within_3.5_Å_of_the_moving_O_xyz": "O 0.00 0.00 0.00; Zn -1.16 0.89 -1.06; In 0.85 -1.63 -0.85; Ga 1.90 1.23 -1.28; O -0.39 -2.57 0.69; O 2.26 1.43 0.53; O -0.68 2.23 1.65; O 0.41 1.88 -2.22; Ga -2.17 -2.06 0.43; Zn 1.21 -2.11 1.92; In -0.40 0.68 3.02; O 2.52 -0.47 -1.83; Ga 1.22 2.67 1.43; O 2.72 -1.66 0.75; O -2.06 -0.64 2.51; O -2.11 0.29 -2.62; O -0.06 -1.97 -2.77; O -1.98 2.66 -0.94; O 0.88 -0.87 3.22", "imaginary_wavenumber_cm⁻¹": 135}, "end": {"metals_about_the_emptied_site": "In4"}, "end_over_the_start_eV": {"r²SCAN": 0.37, "HSE06": 0.2, "DD-PBE0": 0.19, "HISS": 0.07, "HSE06, relaxed": 0.2}, "barrier_eV": {"r²SCAN": 1.14, "HSE06": 0.99, "DD-PBE0": 0.99, "HISS": 0.89, "HSE06, relaxed": 0.98}, "barrier's_range_across_methods": {"eV": 0.25, "percent_of_their_mean": 25}, "zero-point_change_eV": 0.05, "other_saddles_that_slow_it": [{"over_r²SCAN's_highest_eV": {"r²SCAN": -0.06, "HSE06": -0.01, "DD-PBE0": 0.0, "HISS": 0.12}, "imaginary_wavenumber_cm⁻¹": 22, "zero-point_change_eV": 0.01, "prefactor_THz": {"100 °C": 0.64, "250 °C": 0.69, "400 °C": 0.71}}, {"over_r²SCAN's_highest_eV": {"r²SCAN": -0.15, "HSE06": -0.19, "DD-PBE0": -0.19, "HISS": -0.25}, "imaginary_wavenumber_cm⁻¹": 65, "zero-point_change_eV": 0.06, "prefactor_THz": {"100 °C": 0.046, "250 °C": 0.063, "400 °C": 0.071}}], "rates": {"100 °C": {"prefactor_THz": 0.17, "log10_of_the_rate_per_second": {"r²SCAN": -4.2, "HSE06": -2.1, "DD-PBE0": -2.2, "HISS": -1.9, "HSE06, relaxed": -2.1}, "range_in_decades": 2.2}, "250 °C": {"prefactor_THz": 0.22, "log10_of_the_rate_per_second": {"r²SCAN": 0.3, "HSE06": 1.7, "DD-PBE0": 1.7, "HISS": 2.0, "HSE06, relaxed": 1.8}, "range_in_decades": 1.7}, "400 °C": {"prefactor_THz": 0.25, "log10_of_the_rate_per_second": {"r²SCAN": 2.7, "HSE06": 3.9, "DD-PBE0": 3.8, "HISS": 4.1, "HSE06, relaxed": 3.9}, "range_in_decades": 1.4}}, "notes": ["Its rates count the other saddles given too, while the barrier and the prefactor beside them are those of r²SCAN's highest alone. A height over it is from single points at both saddles, as the search left them, with spin tested only at a narrow gap. Relaxed HSE06 takes HSE06's."]}]}, {"charge": "0", "start": {"vacant_O_site_in_the_perfect_film": {"its_metals_(and_how_many_O_each_has)": "In at 2.13 Å (5 O), In at 2.15 Å (5 O), In at 2.19 Å (5 O), In at 2.25 Å (6 O)", "Bader_charge_e": -1.27, "electron's_potential_energy_over_the_mean_at_O_eV": -0.83}, "trapped_electrons": {"of_the_highest_filled_level": "In with 4 O has 15% (and gains 0.56 e), In with 4 O has 13% (and gains 0.54 e)", "closest_of_those_metals": "In–In at 2.85 Å, against 3.56 in the perfect film"}}, "search": "15 relaxations at neighbouring places, 25 NEBs and 30 saddles", "ionising": "It can give electrons to the conduction band. In r²SCAN the lowest such way found has its top 0.71 eV over the start. That is only an upper bound, and has no rate, since the band lies well over its true edge at this k-point.", "hops": [{"hop": "the vacancy moves", "saddles_on_the_way": 3, "at_the_highest": "a rearrangement on the way", "film's_change": {"furthest_move": "O by 3.46 Å", "move_over_0.5_Å": "5 O, 5 In and 1 Zn", "bonds_broken": "7 In–O and 2 Ga–O", "bonds_made": "6 In–O and 1 Ga–O"}, "saddle": {"its_unstable_mode_moves_most": "O", "moving_O's_metals": "Zn at 1.84 Å (4 O), In at 2.02 Å (6 O)", "atoms_within_3.5_Å_of_the_moving_O_xyz": "O 0.00 0.00 0.00; Zn -1.61 0.65 -0.61; In 1.19 -1.51 -0.62; Ga 2.07 1.33 -1.01; O -0.01 -2.51 0.93; Ga -1.75 -2.00 0.54; O 2.44 1.30 0.82; O 0.70 1.97 -2.11; O -0.48 2.21 1.97; O -1.97 0.24 -2.46; O -3.10 -0.65 0.38; O -1.80 2.61 -0.60; O 2.78 -0.35 -1.62; O 0.33 -2.01 -2.57; Zn 1.49 -2.04 2.21; Ga -1.48 -1.51 -2.68; Ga 1.44 2.63 1.67; O 2.92 -1.59 0.92; In -0.21 0.69 3.38", "imaginary_wavenumber_cm⁻¹": 170}, "end": {"trapped_electrons": {"of_the_highest_filled_level": "In with 4 O has 18% (and gains 0.54 e), In with 4 O has 17% (and gains 0.52 e)", "closest_of_those_metals": "In–In at 2.80 Å, against 3.27 in the perfect film"}, "metals_about_the_emptied_site": "In4"}, "end_over_the_start_eV": {"r²SCAN": -0.36, "HSE06": -0.65, "DD-PBE0": -0.68, "HISS": -1.06}, "barrier_eV": {"r²SCAN": 0.71, "HSE06": 0.55, "DD-PBE0": 0.55, "HISS": 0.37}, "barrier's_range_across_methods": {"eV": 0.34, "percent_of_their_mean": 63}, "zero-point_change_eV": 0.05, "other_saddles_that_slow_it": [{"over_r²SCAN's_highest_eV": {"r²SCAN": -0.12, "HSE06": -0.06, "DD-PBE0": -0.02, "HISS": 0.07}, "imaginary_wavenumber_cm⁻¹": 67, "zero-point_change_eV": 0.04, "prefactor_THz": {"100 °C": 4.5, "250 °C": 6.1, "400 °C": 7.0}}, {"over_r²SCAN's_highest_eV": {"r²SCAN": -0.24, "HSE06": -0.13, "DD-PBE0": -0.13, "HISS": -0.01}, "imaginary_wavenumber_cm⁻¹": 43, "zero-point_change_eV": 0.02, "prefactor_THz": {"100 °C": 2.4, "250 °C": 2.9, "400 °C": 3.1}}], "rates": {"100 °C": {"prefactor_THz": 6.8, "log10_of_the_rate_per_second": {"DD-PBE0": 5.2, "HISS": 6.5}, "range_in_decades": 1.3}, "250 °C": {"prefactor_THz": 9.8, "log10_of_the_rate_per_second": {"DD-PBE0": 7.4, "HISS": 8.3}, "range_in_decades": 0.9}, "400 °C": {"prefactor_THz": 11.0, "log10_of_the_rate_per_second": {"DD-PBE0": 8.6, "HISS": 9.3}, "range_in_decades": 0.7}}, "notes": ["Its rates count the other saddles given too, while the barrier and the prefactor beside them are those of r²SCAN's highest alone. A height over it is from single points at both saddles, as the search left them, with spin tested only at a narrow gap.", "It has no rate in r²SCAN and HSE06, where at another of its saddles the highest filled level lies over the conduction edge or within 0.3 eV of it."]}], "notes": ["At the start, relaxing in HSE06 led to another structure, with a move of 0.7 Å, so that has no value."]}], "note_on_the_runs": "A run of rough relaxations has up to four, with the time of all and the steps of the longest.", "run_times": ["rough r²SCAN relaxations of a search, in our DFT code, 11 runs (167 atoms): 276 to 842 s each on 8 vCPUs (AMD EPYC).", "rough r²SCAN bands, with their saddles and descents, in our DFT code, 129 runs (167 atoms): 100 to 2,197 s each on 8 vCPUs (AMD EPYC, Intel Xeon).", "rough r²SCAN relaxations of a search, in our DFT code, 4 runs (167 atoms): 133 to 3,823 s each on 4 vCPUs (AMD EPYC, Intel Xeon).", "r²SCAN saddle search and single point, in our DFT code, 4 runs (167 atoms): 184 to 422 s each on 8 vCPUs (AMD EPYC, Intel Xeon).", "single points in HSE06, DD-PBE0, HISS, with the search for lower states, in our DFT code, 6 runs (167 atoms): 42 to 55 s each on one H100.", "HSE06 saddle search and single point, in our DFT code, 3 runs (167 atoms): 29 to 46 s each on one H100.", "r²SCAN relaxation and single point, in our DFT code, 4 runs (167 atoms): 176 to 388 s each on 8 vCPUs (AMD EPYC, Intel Xeon).", "HSE06 relaxation and single point, in our DFT code, 3 runs (167 atoms): 24 to 29 s each on one H100.", "the whole cell's rough r²SCAN force constants, by finite differences, in our DFT code, 9 runs (167 atoms): 169 to 225 s each on one H100.", "single points in HSE06, DD-PBE0, HISS, with the search for lower states, in our DFT code, 2 runs (167 atoms): 37 to 89 s each on one H200.", "HSE06 saddle search and single point, in our DFT code (167 atoms): 27 s on one H200.", "HSE06 relaxation and single point, in our DFT code (167 atoms): 27 s on one H200.", "the whole cell's rough r²SCAN force constants, by finite differences, in our DFT code, 2 runs (167 atoms): 163 to 168 s each on one H200.", "single points in r²SCAN, HSE06, DD-PBE0, HISS, with the search for lower states, in our DFT code, 10 runs (167 atoms): 40 to 124 s each on one H100."]}